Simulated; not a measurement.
{"material": "Pm-3m Cu₃Au(110) on R-3m RbHoSe₂(10-14)", "family": "metals on semiconductors and insulators", "design": {"substrate": "RbHoSe2", "film": "Cu3Au", "fit": 1}, "method": "One abrupt interface between two stoichiometric slabs in vacuum, at 0 K, with the film strained to the substrate. Indices are on the axes of each space group's standard setting. Each crystal was relaxed beforehand in r²SCAN+rVV10 in VASP. The learned potential PET-MAD ranked its faces and endings, and with D3 chose the arrangement, and but for magnetic metals and some other magnets set the film's thinning and inner displacements and each slab's far face, which DFT holds as they are. r²SCAN+rVV10 in our DFT code (PAW, 480 eV, dipole correction) relaxed up to 6 Å on each side of the interface, and the same atoms of each slab alone, for up to three pairs of endings. The values are those of the pair with the highest work of separation less the cost of its two cuts, which is the potential's less what the bare slabs gain in DFT. Band edges are those of the unstrained bulk crystals in HSE06, plus any spin–orbit shift from r²SCAN in VASP, lined up by the atoms' potentials in each slab's middle, and followed to the interface along any field there.", "check_against_measurements": {"summary": "The barriers were compared with published measurements on 249 pairs, whatever face was measured and with a pair's two barriers related by its measured gap, and were 0.45 eV off for electrons and 0.53 for holes (root mean square), with the largest misses on wide gaps. Their differences between two substrates under one metal beat predicting none, though for electrons only narrowly without the gaps of over 5 eV, but those between two metals on one substrate didn't: they were 0.44 eV off against 0.38, though 70% of those measured at 0.2 eV or more had the right sign. The works were compared with those of 62 pairs, mostly from liquid drops on ceramics or glass and then raised by 28% (the median by which the solid metals' calculated surface energies exceed their liquids' measured surface tensions), and were 0.76 J/m² too high on average, most of all on nitrides, SiC and diamond, and their differences were worse than predicting none (1.04 against 0.54 J/m²). The dipole is unchecked. Where two metals' barriers were calculated to differ by 0.65 eV or more, the measured difference was typically a third of that, so a ranking of metals is the calculation's, and may not hold in real contacts. The 25 electron barriers that were calculated at 0.6 eV or less, with 1.5 eV or more for holes, were 0.5 eV too low on average. About a fifth of the library was added after this comparison: most of its magnets, ordered alloys and semimetals, every crystal of over 24 atoms, and those with Pr, Nd or a noble gas. Eleven electron barriers with those metals, seven of them Cr's, were then 0.77 eV off, or 0.43 without Cr on BN, which was 2.2 eV too low. Three more were stopped unfinished.", "properties": {"electron barrier": {"bar": "missed, with an error in a change of substrate of 0.63 eV, against a bar of 0.40 and 1.31 for predicting no change", "least_change_taken_as_resolved": "0.65 eV"}, "hole barrier": {"bar": "missed, with an error in a change of substrate of 0.80 eV, against a bar of 0.40 and 1.71 for predicting no change", "least_change_taken_as_resolved": "0.8 eV"}}, "failed": {"a barrier's change between two metals on one substrate": "an error of 0.44 eV, against a bar of 0.40 and 0.38 for predicting no change", "work of separation": "an error in a change of 1.04 J/m², against a bar of 0.45 and 0.54 for predicting no change"}}, "known_limit": "Against measurements of liquid metals on crystals with a gap, this method's works of separation did worse than predicting no change. They are those of ideal, clean faces, and can be many times the measured ones, above all on diamond, SiC and nitrides. Where our DFT code holds a lanthanide's 4f shell in the core, it uses pslibrary's PAW files with an added f projector. That projector was set by agreement with VASP, so a repeat in VASP isn't wholly independent.", "warnings": ["The 4f electrons of Ho are held in the core, as for a trivalent atom, by pslibrary's PAW files with an added f projector that was set by agreement with VASP.", "Nothing tests how far the two crystals would react in time, or whether this interface could be grown. Other faces, endings or oxygen contents can give very different values."], "substrate": {"formula": "RbHoSe2", "space_group": "R-3m", "lattice_lengths_A": [4.176, 4.176, 23.696], "face": "(10-14)", "cells_in_the_ending": 1, "outer_planes_before_relaxing": "RbHoSe, Se at 0.4 Å", "on_the_relaxed_bare_face": "each element's outermost atom lies at a depth of 0.0 Å for Rb, 0.0 Å for Se and 0.5 Å for Ho", "hse06_gap_eV": 2.56, "r2scan_rvv10_gap_without_spin_orbit_coupling_eV": 2.26, "spin_orbit_coupling_included": true, "bare_ionisation_energy_eV": 4.82, "bare_electron_affinity_eV": 2.25}, "film": {"formula": "Cu3Au", "space_group": "Pm-3m", "lattice_lengths_A": [3.726, 3.726, 3.726], "face": "(110)", "cells_in_the_ending": 1, "outer_planes_before_relaxing": "Cu₂, CuAu at 1.3 Å, Cu₂ at 2.6 Å", "on_the_relaxed_bare_face": "each element's outermost atom lies at a depth of 0.0 Å for Cu and 1.1 Å for Au", "note": "The lattice lengths are the unstrained crystal's, and the bare levels the strained film's.", "bare_work_function_eV": 4.48}, "fit": "6 cells of Cu₃Au(110) on 3 of RbHoSe₂(10-14), with [1-12] along [20-2-1], in 115.9 Å² and 192 atoms; the film is strained by +1.4% and −2.9% in the plane and +0.9% along its normal", "values": {"electron_barrier_eV": 0.71, "hole_barrier_eV": 1.85, "work_of_separation_J_per_m2": 0.92, "shortest_distance_across_A": 2.41, "interface_dipole_eV": 1.52}, "standard_errors": {"work_of_separation_J_per_m2": 0.01, "electron_barrier_eV": 0.09, "hole_barrier_eV": 0.09, "interface_dipole_eV": 0.08, "shortest_distance_across_A": 0.08}, "definitions": {"electron_barrier_eV": "The substrate's conduction edge less the Fermi level.", "hole_barrier_eV": "The Fermi level less the substrate's valence edge.", "work_of_separation_J_per_m2": "The energy to part the interface into two relaxed slabs, with the film still strained.", "shortest_distance_across_A": "The shortest distance between an atom of the substrate and one of the film.", "interface_dipole_eV": "How far joining raises the film's levels against the substrate's, from where a common vacuum level puts them.", "standard_errors": "Rough allowances for tied endings, a field in a slab, charge in r²SCAN's bands or a semimetal's gap on the k-mesh. They aren't statistical, and leave out the method's own error."}, "search": ["the learned potential PET-MAD, with D3's dispersion, relaxed 32 placings of 2 pairs of endings, and has a work of separation of 1.03 J/m² for this one", "RbHoSe₂ ends, before relaxing and in one cell of its face, in RbHoSe, Se at 0.4 Å", "Cu₃Au ends, before relaxing and in one cell of its face, in Cu₂, CuAu at 1.3 Å, Cu₂ at 2.6 Å", "the potential has no spin, and was given Y in place of Ho"], "other_endings": ["in the same DFT with Cu₃Au ending in CuAu, Cu₂ at 1.3 Å, CuAu at 2.6 Å, which ranks 0.02 J/m² behind: electron barrier 0.89 eV, hole barrier 1.67 eV, dipole +1.68 eV and work of separation 0.90 J/m², with a bare work function of 4.83 eV for Cu₃Au and Cu–Se nearest across (its joined cell's furthest atom, of Cu, moved 0.54 Å)", "another pair of endings ties with the first, in this ranking or in the potential's alone, so its values could have come first"], "bonding": "shortest distance across 2.41 Å (Cu–Se, the film's atom first); contacts within 1.17 times their covalent radii and 0.7 Å of both atoms' shortest: Cu–Se 7.8 per nm² at 2.41–2.87 Å, Cu–Ho 4.3 per nm² at 2.77–3.12 Å, Cu–Rb 5.2 per nm² at 2.99–3.29 Å", "structure": {"cell_A": [[0.0, 9.254, 0.0], [-12.529, 0.0, 0.0], [0.0, 0.0, 43.2]], "symbols": "Se Rb Ho Se Se Rb Ho Se Se Rb Ho Se Se Rb Ho Se Se Rb Ho Se Se Rb Ho Se Se Rb Ho Se Se Rb Ho Se Se Rb Ho Se Se Rb Ho Se Se Rb Ho Se Se Rb Ho Se Se Rb Ho Se Se Rb Ho Se Se Rb Ho Se Se Rb Ho Se Se Rb Ho Se Se Rb Ho Se Cu Au Cu Cu Cu Au Cu Cu Cu Au Cu Cu Cu Au Cu Cu Cu Au Cu Cu Cu Au Cu Cu Cu Au Cu Cu Cu Au Cu Cu Cu Au Cu Cu Cu Au Cu Cu Cu Au Cu Cu Cu Au Cu Cu Cu Au Cu Cu Cu Au Cu Cu Cu Au Cu Cu Cu Au Cu Cu Cu Au Cu Cu Cu Au Cu Cu Cu Au Cu Cu Cu Au Cu Cu Cu Au Cu Cu Cu Au Cu Cu Cu Au Cu Cu Cu Au Cu Cu Cu Au Cu Cu Cu Au Cu Cu Cu Au Cu Cu Cu Au Cu Cu Cu Au Cu Cu Cu Au Cu Cu", "substrate_atoms": 72, "positions_from_the_learned_potential_A": [[-4.17, 2.47, 6.66], [-6.26, 8.98, 6.65], [-6.27, 4.28, 7.14], [-8.35, 6.29, 7.11], [-6.27, 4.35, 9.9], [-8.35, 1.65, 9.97], [-8.35, 6.36, 9.99], [-6.27, 8.29, 10.2], [-4.18, 6.27, 12.9], [-6.26, 3.6, 13.12], [-6.26, 8.23, 13.12], [-8.35, 0.93, 13.34], [-6.26, 8.16, 15.99], [-8.35, 5.49, 16.21], [-8.35, 0.86, 16.21], [-6.26, 2.81, 16.43], [-4.18, 0.78, 19.1], [-6.26, 7.34, 19.37], [-6.28, 2.76, 19.34], [-8.35, 4.7, 19.55], [-6.29, 2.67, 22.25], [-8.36, 0.03, 22.34], [-4.13, 4.57, 22.45], [-6.26, 6.53, 22.78], [-12.53, 2.47, 6.66], [-2.08, 8.98, 6.65], [-2.09, 4.28, 7.14], [-4.18, 6.29, 7.11], [-2.09, 4.35, 9.9], [-4.18, 1.65, 9.97], [-4.18, 6.36, 9.99], [-2.09, 8.29, 10.2], [-0.0, 6.27, 12.9], [-2.09, 3.6, 13.12], [-2.09, 8.23, 13.12], [-4.18, 0.93, 13.34], [-2.09, 8.16, 15.99], [-4.18, 5.49, 16.21], [-4.18, 0.86, 16.21], [-2.09, 2.81, 16.43], [-0.0, 0.78, 19.09], [-2.08, 7.37, 19.28], [-2.1, 2.71, 19.29], [-4.15, 4.7, 19.58], [-2.07, 2.64, 22.35], [-4.18, 9.15, 22.27], [-12.52, 4.67, 22.3], [-2.07, 6.65, 22.61], [-8.35, 2.47, 6.66], [-10.44, 8.98, 6.65], [-10.44, 4.28, 7.14], [-0.0, 6.29, 7.11], [-10.44, 4.35, 9.9], [-12.53, 1.65, 9.97], [-0.0, 6.36, 9.99], [-10.44, 8.29, 10.2], [-8.35, 6.27, 12.9], [-10.44, 3.6, 13.12], [-10.44, 8.23, 13.12], [-12.53, 0.93, 13.34], [-10.44, 8.16, 15.99], [-12.53, 5.49, 16.21], [-12.53, 0.86, 16.21], [-10.44, 2.81, 16.43], [-8.34, 0.77, 19.09], [-10.43, 7.35, 19.26], [-10.41, 2.72, 19.31], [-0.01, 4.68, 19.48], [-10.43, 2.65, 22.2], [-12.51, 0.08, 22.32], [-8.4, 4.65, 22.47], [-10.44, 6.59, 22.49], [-1.16, 5.65, 36.47], [-11.6, 7.19, 36.55], [-11.6, 0.25, 35.27], [-1.16, 7.96, 35.27], [-11.61, 7.19, 33.91], [-1.16, 5.64, 33.89], [-1.16, 7.96, 32.6], [-11.6, 0.25, 32.6], [-1.16, 5.65, 31.28], [-11.6, 7.19, 31.28], [-11.6, 0.25, 29.95], [-1.16, 7.96, 29.95], [-11.6, 7.18, 28.66], [-1.15, 5.63, 28.64], [-1.18, 7.95, 27.32], [-11.66, 0.22, 27.46], [-1.15, 5.58, 25.99], [-11.62, 7.23, 26.0], [-11.3, 0.38, 25.1], [-1.27, 7.81, 24.8], [-7.43, 5.65, 36.47], [-5.34, 7.19, 36.55], [-5.34, 0.25, 35.27], [-7.42, 7.96, 35.27], [-5.34, 7.19, 33.91], [-7.43, 5.64, 33.89], [-7.42, 7.96, 32.6], [-5.34, 0.25, 32.6], [-7.43, 5.65, 31.28], [-5.34, 7.19, 31.28], [-5.34, 0.25, 29.95], [-7.43, 7.96, 29.95], [-5.33, 7.18, 28.68], [-7.44, 5.63, 28.66], [-7.4, 7.96, 27.35], [-5.41, 0.29, 27.43], [-7.48, 5.69, 26.05], [-5.25, 7.28, 26.1], [-5.21, 0.41, 25.03], [-7.34, 7.77, 24.78], [-3.25, 8.73, 36.47], [-1.16, 1.02, 36.55], [-1.16, 3.33, 35.27], [-3.25, 1.79, 35.27], [-1.17, 1.02, 33.91], [-3.25, 8.73, 33.89], [-3.25, 1.79, 32.6], [-1.16, 3.33, 32.6], [-3.25, 8.73, 31.28], [-1.16, 1.02, 31.28], [-1.16, 3.33, 29.95], [-3.25, 1.79, 29.95], [-1.19, 1.05, 28.62], [-3.25, 8.74, 28.64], [-3.24, 1.8, 27.26], [-1.21, 3.32, 27.26], [-3.2, 8.78, 25.96], [-1.1, 0.98, 25.89], [-1.09, 3.34, 24.7], [-3.24, 1.84, 24.72], [-9.51, 8.73, 36.47], [-7.43, 1.02, 36.55], [-7.43, 3.33, 35.27], [-9.51, 1.79, 35.27], [-7.43, 1.02, 33.91], [-9.51, 8.73, 33.89], [-9.51, 1.79, 32.6], [-7.43, 3.33, 32.6], [-9.51, 8.73, 31.28], [-7.43, 1.02, 31.28], [-7.43, 3.33, 29.95], [-9.51, 1.79, 29.95], [-7.48, 1.08, 28.61], [-9.5, 8.74, 28.64], [-9.57, 1.76, 27.18], [-7.41, 3.3, 27.26], [-9.38, 8.59, 25.97], [-7.49, 0.99, 25.87], [-7.24, 3.23, 24.65], [-9.6, 1.97, 24.55], [-5.34, 2.56, 36.47], [-3.25, 4.1, 36.55], [-3.25, 6.42, 35.27], [-5.33, 4.88, 35.27], [-3.25, 4.11, 33.91], [-5.34, 2.56, 33.89], [-5.33, 4.88, 32.6], [-3.25, 6.42, 32.6], [-5.34, 2.56, 31.28], [-3.25, 4.11, 31.28], [-3.25, 6.42, 29.95], [-5.34, 4.88, 29.95], [-3.24, 4.1, 28.6], [-5.33, 2.58, 28.65], [-5.34, 4.9, 27.33], [-3.21, 6.4, 27.32], [-5.32, 2.62, 25.99], [-3.31, 4.15, 25.85], [-3.24, 6.46, 24.74], [-5.54, 5.06, 24.82], [-11.6, 2.56, 36.47], [-9.51, 4.1, 36.55], [-9.52, 6.42, 35.27], [-11.6, 4.88, 35.27], [-9.52, 4.11, 33.91], [-11.6, 2.56, 33.89], [-11.6, 4.88, 32.6], [-9.52, 6.42, 32.6], [-11.6, 2.56, 31.28], [-9.51, 4.11, 31.28], [-9.51, 6.42, 29.95], [-11.6, 4.88, 29.95], [-9.48, 4.05, 28.6], [-11.61, 2.57, 28.63], [-11.53, 4.89, 27.39], [-9.53, 6.41, 27.31], [-11.62, 2.64, 25.98], [-9.42, 4.12, 25.87], [-9.52, 6.47, 24.71], [-11.66, 4.86, 24.93]], "relaxed_positions_A": [[-4.17, 2.47, 6.66], [-6.26, 8.98, 6.65], [-6.27, 4.28, 7.14], [-8.35, 6.29, 7.11], [-6.27, 4.35, 9.9], [-8.35, 1.65, 9.97], [-8.35, 6.36, 9.99], [-6.27, 8.29, 10.2], [-4.18, 6.27, 12.9], [-6.26, 3.6, 13.12], [-6.26, 8.23, 13.12], [-8.35, 0.93, 13.34], [-6.26, 8.16, 15.99], [-8.35, 5.49, 16.21], [-8.35, 0.86, 16.21], [-6.26, 2.81, 16.43], [-4.18, 0.8, 19.06], [-6.26, 7.35, 19.36], [-6.28, 2.75, 19.32], [-8.35, 4.69, 19.53], [-6.28, 2.68, 22.19], [-8.36, 0.02, 22.3], [-4.12, 4.54, 22.42], [-6.27, 6.5, 22.77], [-12.53, 2.47, 6.66], [-2.08, 8.98, 6.65], [-2.09, 4.28, 7.14], [-4.18, 6.29, 7.11], [-2.09, 4.35, 9.9], [-4.18, 1.65, 9.97], [-4.18, 6.36, 9.99], [-2.09, 8.29, 10.2], [0.0, 6.27, 12.9], [-2.09, 3.6, 13.12], [-2.09, 8.23, 13.12], [-4.18, 0.93, 13.34], [-2.09, 8.16, 15.99], [-4.18, 5.49, 16.21], [-4.18, 0.86, 16.21], [-2.09, 2.81, 16.43], [0.0, 0.79, 19.06], [-2.08, 7.37, 19.28], [-2.09, 2.72, 19.29], [-4.16, 4.67, 19.57], [-2.06, 2.65, 22.28], [-4.18, 9.17, 22.24], [-12.52, 4.65, 22.28], [-2.08, 6.62, 22.59], [-8.35, 2.47, 6.66], [-10.44, 8.98, 6.65], [-10.44, 4.28, 7.14], [-0.0, 6.29, 7.11], [-10.44, 4.35, 9.9], [-12.53, 1.65, 9.97], [-0.0, 6.36, 9.99], [-10.44, 8.29, 10.2], [-8.35, 6.27, 12.9], [-10.44, 3.6, 13.12], [-10.44, 8.23, 13.12], [-12.53, 0.93, 13.34], [-10.44, 8.16, 15.99], [-12.53, 5.49, 16.21], [-12.53, 0.86, 16.21], [-10.44, 2.81, 16.43], [-8.34, 0.78, 19.05], [-10.43, 7.36, 19.25], [-10.41, 2.73, 19.29], [-0.01, 4.66, 19.47], [-10.42, 2.63, 22.16], [-12.5, 0.06, 22.3], [-8.39, 4.62, 22.41], [-10.43, 6.54, 22.47], [-1.16, 5.65, 36.46], [-11.61, 7.19, 36.54], [-11.61, 0.25, 35.26], [-1.16, 7.96, 35.26], [-11.61, 7.19, 33.9], [-1.17, 5.64, 33.89], [-1.16, 7.96, 32.59], [-11.61, 0.25, 32.59], [-1.17, 5.65, 31.27], [-11.61, 7.19, 31.27], [-11.61, 0.25, 29.94], [-1.17, 7.96, 29.94], [-11.6, 7.18, 28.65], [-1.15, 5.62, 28.63], [-1.18, 7.95, 27.33], [-11.65, 0.23, 27.44], [-1.16, 5.59, 25.98], [-11.63, 7.23, 25.99], [-11.32, 0.38, 25.07], [-1.27, 7.82, 24.81], [-7.43, 5.65, 36.46], [-5.34, 7.19, 36.54], [-5.34, 0.25, 35.26], [-7.43, 7.96, 35.26], [-5.35, 7.19, 33.9], [-7.43, 5.64, 33.89], [-7.43, 7.96, 32.59], [-5.34, 0.25, 32.59], [-7.43, 5.65, 31.27], [-5.34, 7.19, 31.27], [-5.34, 0.25, 29.94], [-7.43, 7.96, 29.94], [-5.33, 7.17, 28.67], [-7.44, 5.63, 28.64], [-7.4, 7.95, 27.34], [-5.41, 0.29, 27.41], [-7.47, 5.67, 26.02], [-5.25, 7.26, 26.08], [-5.22, 0.37, 25.01], [-7.34, 7.77, 24.77], [-3.25, 8.73, 36.46], [-1.17, 1.02, 36.54], [-1.17, 3.33, 35.26], [-3.25, 1.79, 35.26], [-1.17, 1.02, 33.9], [-3.25, 8.73, 33.89], [-3.25, 1.79, 32.59], [-1.17, 3.33, 32.59], [-3.25, 8.73, 31.27], [-1.17, 1.02, 31.27], [-1.17, 3.33, 29.94], [-3.25, 1.79, 29.94], [-1.19, 1.04, 28.62], [-3.26, 8.74, 28.63], [-3.24, 1.8, 27.28], [-1.21, 3.32, 27.27], [-3.2, 8.78, 25.97], [-1.11, 0.99, 25.89], [-1.09, 3.35, 24.7], [-3.25, 1.82, 24.75], [-9.52, 8.73, 36.46], [-7.43, 1.02, 36.54], [-7.43, 3.33, 35.26], [-9.51, 1.79, 35.26], [-7.43, 1.02, 33.9], [-9.52, 8.73, 33.89], [-9.51, 1.79, 32.59], [-7.43, 3.33, 32.59], [-9.52, 8.73, 31.27], [-7.43, 1.02, 31.27], [-7.43, 3.33, 29.94], [-9.52, 1.79, 29.94], [-7.47, 1.07, 28.6], [-9.51, 8.74, 28.63], [-9.57, 1.76, 27.19], [-7.41, 3.3, 27.27], [-9.39, 8.62, 25.95], [-7.48, 0.99, 25.85], [-7.27, 3.29, 24.69], [-9.6, 1.97, 24.55], [-5.34, 2.56, 36.46], [-3.25, 4.1, 36.54], [-3.26, 6.42, 35.26], [-5.34, 4.87, 35.26], [-3.26, 4.1, 33.9], [-5.34, 2.56, 33.89], [-5.34, 4.88, 32.59], [-3.26, 6.42, 32.59], [-5.34, 2.56, 31.27], [-3.25, 4.1, 31.27], [-3.25, 6.42, 29.94], [-5.34, 4.88, 29.94], [-3.26, 4.11, 28.59], [-5.34, 2.58, 28.63], [-5.35, 4.88, 27.31], [-3.21, 6.4, 27.31], [-5.33, 2.61, 25.97], [-3.31, 4.14, 25.83], [-3.24, 6.45, 24.72], [-5.52, 5.04, 24.79], [-11.61, 2.56, 36.46], [-9.52, 4.1, 36.54], [-9.52, 6.42, 35.26], [-11.6, 4.87, 35.26], [-9.52, 4.1, 33.9], [-11.61, 2.56, 33.89], [-11.6, 4.88, 32.59], [-9.52, 6.42, 32.59], [-11.61, 2.56, 31.27], [-9.52, 4.1, 31.27], [-9.52, 6.42, 29.94], [-11.61, 4.88, 29.94], [-9.49, 4.05, 28.59], [-11.61, 2.57, 28.62], [-11.53, 4.89, 27.37], [-9.52, 6.42, 27.3], [-11.62, 2.65, 25.96], [-9.45, 4.12, 25.87], [-9.52, 6.46, 24.7], [-11.67, 4.87, 24.91]], "largest_force_eV_per_A": 0.053}, "run_times": ["structure search with the learned potential PET-MAD and D3 (192 atoms): 292 s on 16 vCPUs (AMD EPYC).", "r²SCAN+rVV10 potentials and edges of a bulk crystal in our DFT code (4 atoms): 6 s on 16 vCPUs (AMD EPYC).", "HSE06 band edges of a bulk crystal in our DFT code (4 atoms): 20 s on 16 vCPUs (AMD EPYC).", "r²SCAN+rVV10 relaxation of a slab in our DFT code, 5 runs (72 to 192 atoms): 81 to 1,221 s each on 16 vCPUs (AMD EPYC, Intel Xeon).", "r²SCAN+rVV10 single point of a slab in our DFT code, 2 runs (192 atoms): 746 to 908 s each on 60 vCPUs (Intel Xeon).", "r²SCAN+rVV10 single point of a slab in our DFT code, 3 runs (72 to 120 atoms): 124 to 423 s each on 16 vCPUs (AMD EPYC)."]}